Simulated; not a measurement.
{"series": "Thermal ALD on tetragonal MoSi₂(112) from MoBr4", "what_changes": "the co-reactant", "about": "These values are gathered from the members' own records, and the series may have further members that aren't given here. A pair of members is compared in the methods that have both. The methods disagree on it if two put it in opposite orders, each by more than any stated margin, and it's otherwise too close to tell if one is within that margin. Signs are counted likewise. A percentage is null where the mean size is within the margin. Agreement between methods doesn't show that they're right.", "quantities": [{"quantity": "the lowest temperature at which the film grows, limited or not, in K", "methods_and_checks": ["Our own mean-field simulations of thermal ALD on one face of the film, every 25 °C from 50 to 650 °C, with rate constants from plane-wave DFT: rev-vdW-DF2's structures and vibrations, and each functional's single points. Doses are 10 Pa of the precursor for 2 s and 100 Pa of each co-reactant for 10 s. optB88-vdW is close kin to rev-vdW-DF2, and RPBE has no dispersion, which can give a molecule a false barrier to landing. The model has only the film's own surface and buries free carbon only where a quantity says so, so it can miss the decomposition that ends a real window. It assumes that by-products never return, so that an uphill cycle can run, that a dose of Si or B limits itself, and that just one layer of a compound film can react in a cycle, and mixes freely. It also assumes that H and a co-reactant's own species don't crowd the precursor's, though in DFT's layers they do. Many windows rest on that, so a note gives rev-vdW-DF2's value with shared crowding where it differs. Each cycle has its own list of steps, whose choice can change a carbon-bearing precursor's growth hundreds of times, and decide whether there is any. A full layer can jam, since a step's products need their whole size in it, which can give a false lack of growth. Growth can be very sensitive to those sizes: making one residue 7% smaller cut one cycle's a hundredfold, and giving fragments that differ only in H their own sizes, in place of one, moved some onsets by over 200 K, in several functionals alike. Growth counts as the film's where it's near its composition, the precursor doesn't go on depositing with its residues, and no one foreign solid stays favoured, with over one atom a nm² of its foreign elements on the face, through all the doses (in unlimited growth, the precursor's) of the last cycle, or of most of the last ones where they swing. One usually is after some dose, so a real film may be impure. Growth doesn't count as self-limited where a longer dose of the precursor, or of a co-reactant with Al or Zn, was found to raise the deposit steeply, to several layers. All four functionals put every checked deposition from a halide, a carbonyl or RuO4 too far uphill, by about half of its enthalpy's mean size, so a lack of growth, or etching, may be false even where they agree. This model missed our pass mark against published processes (70% of each outcome right, and temperatures within 50 K, better than guessing their median and 75% in order). So did an earlier version, whose cases guided its changes. It ran at its own doses, on flat faces, and is fitted to no case, but wasn't built blind to any. Growth counted, self-limited or not, at any temperature that the paper tried, unless one foreign solid stayed favoured. The figures are rev-vdW-DF2's. Its new cases are too few for a pass. Of 6 processes that grew the metal, it grew it in 3, but all of those are just old cases with one more dose. In 6 that grew an oxide or a nitride, it grew no metal, but nothing else either. For 7 precursors, its temperatures of decomposition were a mean 219 K from the published ones (42% of the absolute temperature; +162 K with its sign), or 120 K (23%; +40 K) if their carbon can become graphite, against 85 K for guessing their median. Many of the published ones are only upper bounds, and one is disputed. On the old cases, which are no test of the changes, it grew the metal in 19 of the 24 that did (RPBE in 4, and rev-vdW-DF2 in 2 if every adsorbate crowds every other), and wrongly in 3 of the 11 that didn't. It was off by 78 K (16%; +58 K) in 18 lowest reported temperatures of growth, against 47 K for guessing, and by 267 K (50%; +255 K) in 8 of decomposition, or 126 K (24%; +37 K) with graphite, against 86 K. Temperatures outside 50 to 650 °C count as those ends, and without graphite 9 of the 15 precursors didn't decompose below 650 °C. Most of the processes that grew the metal burn the ligands of Ru, Rh or Ir, and none confirms the model's growth from a chloride, or of a silicide or an aluminide. The model also missed our pass mark on published processes for Co, Cu, Ni, Pt, W and four nitrides, with no silicide or aluminide among them. They were listed beforehand, but the model was then changed after runs on closely related cycles, and a few weren't calculated. In rev-vdW-DF2 it grew the metal in 13 of 15 that did (7 if every adsorbate crowds every other, and 4 in RPBE), though two of those were only a Cu precursor's own decomposition. The count stayed at 13 until more of nitrogen's steps were added, which made it 14, but that came after these results had been seen, so the gain is no test. It grew the metal in just 2 of 12 more that had been set aside as poorer tests. It grew a conducting nitride in 2 of 10 that did, and only from 450 °C. Of 28 that gave an oxide, another nitride or nothing, it wrongly grew the conductor in 11 (4 with that crowding), and nothing in 14. With O₂ or O₃ as the only co-reactant, all 12 processes of Co, Cu, Ni and W really gave oxides, but it gave the metal in 7. It was off by a mean 122 K (23% of the absolute temperature; +89 K with its sign) in 11 lowest reported temperatures of growth, most of all on the nitrides, against 79 K for guessing their median. In 11 temperatures of decomposition, many only bounds and none on Cu or Ni, it was off by 264 K (51%; +264 K), or 135 K (26%; +84 K) with graphite, against 66 K. Those figures count as 650 °C the 2 that didn't grow below that, and the 7 that didn't decompose (1 with graphite)."], "members": [{"member": "Si2Cl6 and then H2", "note": "None up to 923 K in rev-vdW-DF2, r²SCAN+rVV10, optB88-vdW and RPBE. Any metal from the precursor by itself grows at this compound face's rates, though it would soon cover the face, so such growth may be false. MoBr3 leaves as fast as its vapour pressure in the model allows at 400 °C in r²SCAN+rVV10. That rate is an upper bound, and the pressure can be several powers of ten off, so any etching, onset or end of growth there is unsure."}, {"member": "Si2H6", "note": "None up to 923 K in RPBE. With shared crowding, 723 K. At 325 °C rev-vdW-DF2 favours solid MoBr2 after MoBr4, by 0.10 eV an atom. The model keeps such atoms on top, for another dose to remove, so a real film may be less pure, or that solid. Any metal from the precursor by itself grows at this compound face's rates, though it would soon cover the face, so such growth may be false. MoBr3 leaves as fast as its vapour pressure in the model allows at 400 °C in r²SCAN+rVV10. That rate is an upper bound, and the pressure can be several powers of ten off, so any etching, onset or end of growth there is unsure. In rev-vdW-DF2 at 250 to 400 °C a dose converts or removes nearly all of the main solid in the one layer within reach, so with a deeper reach it might go on. Near or below the simulated amounts of Si*, DFT's layers rebuild the face or react, so their saturation is unsure, and a real face may go on reacting.", "rev-vdW-DF2": 498.0, "r²SCAN+rVV10": 598.0, "optB88-vdW": 548.0}, {"member": "Si3H8", "note": "None up to 923 K in RPBE. With shared crowding, 848 K. At 325 °C rev-vdW-DF2 favours solid MoBr2 after MoBr4, by 0.10 eV an atom. The model keeps such atoms on top, for another dose to remove, so a real film may be less pure, or that solid. Any metal from the precursor by itself grows at this compound face's rates, though it would soon cover the face, so such growth may be false. MoBr3 leaves as fast as its vapour pressure in the model allows at 400 °C in r²SCAN+rVV10. That rate is an upper bound, and the pressure can be several powers of ten off, so any etching, onset or end of growth there is unsure. Up to 400 °C the film is etched as MoBr3 in only some functionals (400 °C in RPBE), so that may be their error. At 400 °C that gas's vapour pressure is about 1e-4 Pa in rev-vdW-DF2, 1e-5 Pa in r²SCAN+rVV10, 1e-4 Pa in optB88-vdW and 1e8 Pa in RPBE. In rev-vdW-DF2 at 250 to 400 °C a dose converts or removes nearly all of the main solid in the one layer within reach, so with a deeper reach it might go on. Near or below the simulated amounts of Si*, DFT's layers rebuild the face or react, so their saturation is unsure, and a real face may go on reacting.", "rev-vdW-DF2": 498.0, "r²SCAN+rVV10": 598.0, "optB88-vdW": 523.0}, {"member": "SiCl4 and then H2", "note": "None up to 923 K in rev-vdW-DF2, r²SCAN+rVV10, optB88-vdW and RPBE. Any metal from the precursor by itself grows at this compound face's rates, though it would soon cover the face, so such growth may be false. MoBr3 leaves as fast as its vapour pressure in the model allows at 400 °C in r²SCAN+rVV10. That rate is an upper bound, and the pressure can be several powers of ten off, so any etching, onset or end of growth there is unsure."}, {"member": "SiH2I2", "note": "None up to 923 K in RPBE. With shared crowding, 823 K. Any metal from the precursor by itself grows at this compound face's rates, though it would soon cover the face, so such growth may be false. MoBr3 leaves as fast as its vapour pressure in the model allows at 400 °C in r²SCAN+rVV10. That rate is an upper bound, and the pressure can be several powers of ten off, so any etching, onset or end of growth there is unsure. Up to 400 °C the film is etched as MoBr3 in only some functionals (400 °C in RPBE), so that may be their error. At 400 °C that gas's vapour pressure is about 1e-4 Pa in rev-vdW-DF2, 1e-5 Pa in r²SCAN+rVV10, 1e-4 Pa in optB88-vdW and 1e8 Pa in RPBE.", "rev-vdW-DF2": 798.0, "r²SCAN+rVV10": 848.0, "optB88-vdW": 773.0}, {"member": "SiH3CH3", "note": "None up to 923 K in RPBE. With shared crowding, 723 K. At 350 °C rev-vdW-DF2 favours solid MoBr2 after MoBr4, by 0.09 eV an atom; and SiC after SiH3CH3, by 0.71 eV an atom. The model keeps such atoms on top, for another dose to remove, so a real film may be less pure, or that solid. Any metal from the precursor by itself grows at this compound face's rates, though it would soon cover the face, so such growth may be false. MoBr3 leaves as fast as its vapour pressure in the model allows at 400 °C in r²SCAN+rVV10. That rate is an upper bound, and the pressure can be several powers of ten off, so any etching, onset or end of growth there is unsure. In rev-vdW-DF2 at 300 to 400 °C a dose converts or removes nearly all of the main solid in the one layer within reach, so with a deeper reach it might go on. Near or below the simulated amounts of CHC* and Si*, DFT's layers rebuild the face or react, so their saturation is unsure, and a real face may go on reacting.", "rev-vdW-DF2": 598.0, "r²SCAN+rVV10": 648.0, "optB88-vdW": 623.0}, {"member": "SiH3Cl", "note": "None up to 923 K in RPBE. With shared crowding, 723 K. At 400 °C, in most or all of the last cycles, rev-vdW-DF2 favours solid MoBr2 after MoBr4, by 0.07 eV an atom. The model keeps such atoms on top, for another dose to remove, so a real film may be less pure, or that solid. Any metal from the precursor by itself grows at this compound face's rates, though it would soon cover the face, so such growth may be false. MoBr3 leaves as fast as its vapour pressure in the model allows at 400 °C in r²SCAN+rVV10. That rate is an upper bound, and the pressure can be several powers of ten off, so any etching, onset or end of growth there is unsure. At 400 °C in rev-vdW-DF2; 425 °C in optB88-vdW the cycles don't settle, but swing, and their mean is given. Such swings need the model's uniform layer, and may not be real. Up to 400 °C the film is etched as MoBr3 in only some functionals (400 °C in RPBE), so that may be their error. At 400 °C that gas's vapour pressure is about 1e-4 Pa in rev-vdW-DF2, 1e-5 Pa in r²SCAN+rVV10, 1e-4 Pa in optB88-vdW and 1e8 Pa in RPBE. In rev-vdW-DF2 at 350 to 400 °C a dose converts or removes nearly all of the main solid in the one layer within reach, so with a deeper reach it might go on.", "rev-vdW-DF2": 673.0, "r²SCAN+rVV10": 773.0, "optB88-vdW": 698.0}, {"member": "SiH3N(CH3)2", "note": "None up to 923 K in RPBE. With shared crowding, 623 K. At 300 °C rev-vdW-DF2 favours solid MoBr2 after MoBr4, by 0.11 eV an atom. The model keeps such atoms on top, for another dose to remove, so a real film may be less pure, or that solid. Any metal from the precursor by itself grows at this compound face's rates, though it would soon cover the face, so such growth may be false. MoBr3 leaves as fast as its vapour pressure in the model allows at 400 °C in r²SCAN+rVV10. That rate is an upper bound, and the pressure can be several powers of ten off, so any etching, onset or end of growth there is unsure. In rev-vdW-DF2 at 275 to 400 °C a dose converts or removes nearly all of the main solid in the one layer within reach, so with a deeper reach it might go on. Near or below the simulated amounts of Si*, DFT's layers rebuild the face or react, so their saturation is unsure, and a real face may go on reacting.", "rev-vdW-DF2": 473.0, "r²SCAN+rVV10": 523.0, "optB88-vdW": 523.0}, {"member": "SiH4", "note": "None up to 923 K in RPBE. With shared crowding, 748 K. At 350 °C rev-vdW-DF2 favours solid MoBr2 after MoBr4, by 0.09 eV an atom. The model keeps such atoms on top, for another dose to remove, so a real film may be less pure, or that solid. Any metal from the precursor by itself grows at this compound face's rates, though it would soon cover the face, so such growth may be false. MoBr3 leaves as fast as its vapour pressure in the model allows at 400 °C in r²SCAN+rVV10. That rate is an upper bound, and the pressure can be several powers of ten off, so any etching, onset or end of growth there is unsure. In rev-vdW-DF2 at 300 to 400 °C a dose converts or removes nearly all of the main solid in the one layer within reach, so with a deeper reach it might go on. Near or below the simulated amounts of Si*, DFT's layers rebuild the face or react, so their saturation is unsure, and a real face may go on reacting.", "rev-vdW-DF2": 573.0, "r²SCAN+rVV10": 598.0, "optB88-vdW": 598.0}, {"member": "SiH4 and then H2", "note": "None up to 923 K in RPBE. With shared crowding, 748 K. At 350 °C rev-vdW-DF2 favours solid MoBr2 after MoBr4, by 0.09 eV an atom. The model keeps such atoms on top, for another dose to remove, so a real film may be less pure, or that solid. Any metal from the precursor by itself grows at this compound face's rates, though it would soon cover the face, so such growth may be false. MoBr3 leaves as fast as its vapour pressure in the model allows at 400 °C in r²SCAN+rVV10. That rate is an upper bound, and the pressure can be several powers of ten off, so any etching, onset or end of growth there is unsure. In rev-vdW-DF2 at 300 to 400 °C a dose converts or removes nearly all of the main solid in the one layer within reach, so with a deeper reach it might go on. Near or below the simulated amounts of Si*, DFT's layers rebuild the face or react, so their saturation is unsure, and a real face may go on reacting.", "rev-vdW-DF2": 573.0, "r²SCAN+rVV10": 598.0, "optB88-vdW": 598.0}, {"member": "SiHCl3 and then H2", "note": "None up to 923 K in rev-vdW-DF2, r²SCAN+rVV10, optB88-vdW and RPBE. Any metal from the precursor by itself grows at this compound face's rates, though it would soon cover the face, so such growth may be false. MoBr3 leaves as fast as its vapour pressure in the model allows at 400 °C in r²SCAN+rVV10. That rate is an upper bound, and the pressure can be several powers of ten off, so any etching, onset or end of growth there is unsure."}], "agreement": {"margin": 25.0, "all methods": {"on_each_member's_sign": {"agree": 8, "disagree": 0}, "on_each_pair's_order": {"agree": 18, "disagree": 0, "too_close_to_tell": 10}}, "r²SCAN+rVV10 against rev-vdW-DF2": {"on_each_member's_sign": {"agree": 8, "disagree": 0}, "on_each_pair's_order": {"agree": 18, "disagree": 0, "too_close_to_tell": 10}, "mean_difference": 62.5, "mean_absolute_difference_as_percent_of_the_mean_size": 10.7, "mean_absolute_difference_in_changes_between_members_as_percent_of_their_mean_size": 30.4}, "optB88-vdW against rev-vdW-DF2": {"on_each_member's_sign": {"agree": 8, "disagree": 0}, "on_each_pair's_order": {"agree": 22, "disagree": 0, "too_close_to_tell": 6}, "mean_difference": 25.0, "mean_absolute_difference_as_percent_of_the_mean_size": 5.3, "mean_absolute_difference_in_changes_between_members_as_percent_of_their_mean_size": 18.8}}}, {"quantity": "the width of the film's window of self-limited growth up to 400 °C, in K (25 for each temperature in it)", "methods_and_checks": ["Our own mean-field simulations of thermal ALD on one face of the film, every 25 °C from 50 to 650 °C, with rate constants from plane-wave DFT: rev-vdW-DF2's structures and vibrations, and each functional's single points. Doses are 10 Pa of the precursor for 2 s and 100 Pa of each co-reactant for 10 s. optB88-vdW is close kin to rev-vdW-DF2, and RPBE has no dispersion, which can give a molecule a false barrier to landing. The model has only the film's own surface and buries free carbon only where a quantity says so, so it can miss the decomposition that ends a real window. It assumes that by-products never return, so that an uphill cycle can run, that a dose of Si or B limits itself, and that just one layer of a compound film can react in a cycle, and mixes freely. It also assumes that H and a co-reactant's own species don't crowd the precursor's, though in DFT's layers they do. Many windows rest on that, so a note gives rev-vdW-DF2's value with shared crowding where it differs. Each cycle has its own list of steps, whose choice can change a carbon-bearing precursor's growth hundreds of times, and decide whether there is any. A full layer can jam, since a step's products need their whole size in it, which can give a false lack of growth. Growth can be very sensitive to those sizes: making one residue 7% smaller cut one cycle's a hundredfold, and giving fragments that differ only in H their own sizes, in place of one, moved some onsets by over 200 K, in several functionals alike. Growth counts as the film's where it's near its composition, the precursor doesn't go on depositing with its residues, and no one foreign solid stays favoured, with over one atom a nm² of its foreign elements on the face, through all the doses (in unlimited growth, the precursor's) of the last cycle, or of most of the last ones where they swing. One usually is after some dose, so a real film may be impure. Growth doesn't count as self-limited where a longer dose of the precursor, or of a co-reactant with Al or Zn, was found to raise the deposit steeply, to several layers. All four functionals put every checked deposition from a halide, a carbonyl or RuO4 too far uphill, by about half of its enthalpy's mean size, so a lack of growth, or etching, may be false even where they agree. This model missed our pass mark against published processes (70% of each outcome right, and temperatures within 50 K, better than guessing their median and 75% in order). So did an earlier version, whose cases guided its changes. It ran at its own doses, on flat faces, and is fitted to no case, but wasn't built blind to any. Growth counted, self-limited or not, at any temperature that the paper tried, unless one foreign solid stayed favoured. The figures are rev-vdW-DF2's. Its new cases are too few for a pass. Of 6 processes that grew the metal, it grew it in 3, but all of those are just old cases with one more dose. In 6 that grew an oxide or a nitride, it grew no metal, but nothing else either. For 7 precursors, its temperatures of decomposition were a mean 219 K from the published ones (42% of the absolute temperature; +162 K with its sign), or 120 K (23%; +40 K) if their carbon can become graphite, against 85 K for guessing their median. Many of the published ones are only upper bounds, and one is disputed. On the old cases, which are no test of the changes, it grew the metal in 19 of the 24 that did (RPBE in 4, and rev-vdW-DF2 in 2 if every adsorbate crowds every other), and wrongly in 3 of the 11 that didn't. It was off by 78 K (16%; +58 K) in 18 lowest reported temperatures of growth, against 47 K for guessing, and by 267 K (50%; +255 K) in 8 of decomposition, or 126 K (24%; +37 K) with graphite, against 86 K. Temperatures outside 50 to 650 °C count as those ends, and without graphite 9 of the 15 precursors didn't decompose below 650 °C. Most of the processes that grew the metal burn the ligands of Ru, Rh or Ir, and none confirms the model's growth from a chloride, or of a silicide or an aluminide. The model also missed our pass mark on published processes for Co, Cu, Ni, Pt, W and four nitrides, with no silicide or aluminide among them. They were listed beforehand, but the model was then changed after runs on closely related cycles, and a few weren't calculated. In rev-vdW-DF2 it grew the metal in 13 of 15 that did (7 if every adsorbate crowds every other, and 4 in RPBE), though two of those were only a Cu precursor's own decomposition. The count stayed at 13 until more of nitrogen's steps were added, which made it 14, but that came after these results had been seen, so the gain is no test. It grew the metal in just 2 of 12 more that had been set aside as poorer tests. It grew a conducting nitride in 2 of 10 that did, and only from 450 °C. Of 28 that gave an oxide, another nitride or nothing, it wrongly grew the conductor in 11 (4 with that crowding), and nothing in 14. With O₂ or O₃ as the only co-reactant, all 12 processes of Co, Cu, Ni and W really gave oxides, but it gave the metal in 7. It was off by a mean 122 K (23% of the absolute temperature; +89 K with its sign) in 11 lowest reported temperatures of growth, most of all on the nitrides, against 79 K for guessing their median. In 11 temperatures of decomposition, many only bounds and none on Cu or Ni, it was off by 264 K (51%; +264 K), or 135 K (26%; +84 K) with graphite, against 66 K. Those figures count as 650 °C the 2 that didn't grow below that, and the 7 that didn't decompose (1 with graphite)."], "members": [{"member": "Si2Cl6 and then H2", "note": "Any metal from the precursor by itself grows at this compound face's rates, though it would soon cover the face, so such growth may be false. MoBr3 leaves as fast as its vapour pressure in the model allows at 400 °C in r²SCAN+rVV10. That rate is an upper bound, and the pressure can be several powers of ten off, so any etching, onset or end of growth there is unsure.", "rev-vdW-DF2": 0.0, "r²SCAN+rVV10": 0.0, "optB88-vdW": 0.0, "RPBE": 0.0}, {"member": "Si2H6", "note": "With shared crowding, 0 K. At 325 °C rev-vdW-DF2 favours solid MoBr2 after MoBr4, by 0.10 eV an atom. The model keeps such atoms on top, for another dose to remove, so a real film may be less pure, or that solid. Any metal from the precursor by itself grows at this compound face's rates, though it would soon cover the face, so such growth may be false. MoBr3 leaves as fast as its vapour pressure in the model allows at 400 °C in r²SCAN+rVV10. That rate is an upper bound, and the pressure can be several powers of ten off, so any etching, onset or end of growth there is unsure. In rev-vdW-DF2 at 250 to 400 °C a dose converts or removes nearly all of the main solid in the one layer within reach, so with a deeper reach it might go on. Near or below the simulated amounts of Si*, DFT's layers rebuild the face or react, so their saturation is unsure, and a real face may go on reacting.", "rev-vdW-DF2": 200.0, "r²SCAN+rVV10": 100.0, "optB88-vdW": 150.0, "RPBE": 0.0}, {"member": "Si3H8", "note": "With shared crowding, 0 K. At 325 °C rev-vdW-DF2 favours solid MoBr2 after MoBr4, by 0.10 eV an atom. The model keeps such atoms on top, for another dose to remove, so a real film may be less pure, or that solid. Any metal from the precursor by itself grows at this compound face's rates, though it would soon cover the face, so such growth may be false. MoBr3 leaves as fast as its vapour pressure in the model allows at 400 °C in r²SCAN+rVV10. That rate is an upper bound, and the pressure can be several powers of ten off, so any etching, onset or end of growth there is unsure. Up to 400 °C the film is etched as MoBr3 in only some functionals (400 °C in RPBE), so that may be their error. At 400 °C that gas's vapour pressure is about 1e-4 Pa in rev-vdW-DF2, 1e-5 Pa in r²SCAN+rVV10, 1e-4 Pa in optB88-vdW and 1e8 Pa in RPBE. In rev-vdW-DF2 at 250 to 400 °C a dose converts or removes nearly all of the main solid in the one layer within reach, so with a deeper reach it might go on. Near or below the simulated amounts of Si*, DFT's layers rebuild the face or react, so their saturation is unsure, and a real face may go on reacting.", "rev-vdW-DF2": 200.0, "r²SCAN+rVV10": 100.0, "RPBE": 0.0}, {"member": "SiCl4 and then H2", "note": "Any metal from the precursor by itself grows at this compound face's rates, though it would soon cover the face, so such growth may be false. MoBr3 leaves as fast as its vapour pressure in the model allows at 400 °C in r²SCAN+rVV10. That rate is an upper bound, and the pressure can be several powers of ten off, so any etching, onset or end of growth there is unsure.", "rev-vdW-DF2": 0.0, "r²SCAN+rVV10": 0.0, "optB88-vdW": 0.0, "RPBE": 0.0}, {"member": "SiH2I2", "note": "Any metal from the precursor by itself grows at this compound face's rates, though it would soon cover the face, so such growth may be false. MoBr3 leaves as fast as its vapour pressure in the model allows at 400 °C in r²SCAN+rVV10. That rate is an upper bound, and the pressure can be several powers of ten off, so any etching, onset or end of growth there is unsure. Up to 400 °C the film is etched as MoBr3 in only some functionals (400 °C in RPBE), so that may be their error. At 400 °C that gas's vapour pressure is about 1e-4 Pa in rev-vdW-DF2, 1e-5 Pa in r²SCAN+rVV10, 1e-4 Pa in optB88-vdW and 1e8 Pa in RPBE.", "rev-vdW-DF2": 0.0, "r²SCAN+rVV10": 0.0, "optB88-vdW": 0.0, "RPBE": 0.0}, {"member": "SiH3CH3", "note": "With shared crowding, 0 K. At 350 °C rev-vdW-DF2 favours solid MoBr2 after MoBr4, by 0.09 eV an atom; and SiC after SiH3CH3, by 0.71 eV an atom. The model keeps such atoms on top, for another dose to remove, so a real film may be less pure, or that solid. Any metal from the precursor by itself grows at this compound face's rates, though it would soon cover the face, so such growth may be false. MoBr3 leaves as fast as its vapour pressure in the model allows at 400 °C in r²SCAN+rVV10. That rate is an upper bound, and the pressure can be several powers of ten off, so any etching, onset or end of growth there is unsure. In rev-vdW-DF2 at 300 to 400 °C a dose converts or removes nearly all of the main solid in the one layer within reach, so with a deeper reach it might go on. Near or below the simulated amounts of CHC* and Si*, DFT's layers rebuild the face or react, so their saturation is unsure, and a real face may go on reacting.", "rev-vdW-DF2": 75.0, "r²SCAN+rVV10": 50.0, "optB88-vdW": 75.0, "RPBE": 0.0}, {"member": "SiH3Cl", "note": "With shared crowding, 0 K. At 400 °C, in most or all of the last cycles, rev-vdW-DF2 favours solid MoBr2 after MoBr4, by 0.07 eV an atom. The model keeps such atoms on top, for another dose to remove, so a real film may be less pure, or that solid. Any metal from the precursor by itself grows at this compound face's rates, though it would soon cover the face, so such growth may be false. MoBr3 leaves as fast as its vapour pressure in the model allows at 400 °C in r²SCAN+rVV10. That rate is an upper bound, and the pressure can be several powers of ten off, so any etching, onset or end of growth there is unsure. At 400 °C in rev-vdW-DF2; 425 °C in optB88-vdW the cycles don't settle, but swing, and their mean is given. Such swings need the model's uniform layer, and may not be real. Up to 400 °C the film is etched as MoBr3 in only some functionals (400 °C in RPBE), so that may be their error. At 400 °C that gas's vapour pressure is about 1e-4 Pa in rev-vdW-DF2, 1e-5 Pa in r²SCAN+rVV10, 1e-4 Pa in optB88-vdW and 1e8 Pa in RPBE. In rev-vdW-DF2 at 350 to 400 °C a dose converts or removes nearly all of the main solid in the one layer within reach, so with a deeper reach it might go on.", "rev-vdW-DF2": 25.0, "r²SCAN+rVV10": 0.0, "optB88-vdW": 0.0, "RPBE": 0.0}, {"member": "SiH3N(CH3)2", "note": "With shared crowding, 75 K. At 300 °C rev-vdW-DF2 favours solid MoBr2 after MoBr4, by 0.11 eV an atom. The model keeps such atoms on top, for another dose to remove, so a real film may be less pure, or that solid. Any metal from the precursor by itself grows at this compound face's rates, though it would soon cover the face, so such growth may be false. MoBr3 leaves as fast as its vapour pressure in the model allows at 400 °C in r²SCAN+rVV10. That rate is an upper bound, and the pressure can be several powers of ten off, so any etching, onset or end of growth there is unsure. In rev-vdW-DF2 at 275 to 400 °C a dose converts or removes nearly all of the main solid in the one layer within reach, so with a deeper reach it might go on. Near or below the simulated amounts of Si*, DFT's layers rebuild the face or react, so their saturation is unsure, and a real face may go on reacting.", "RPBE": 0.0}, {"member": "SiH4", "note": "With shared crowding, 0 K. At 350 °C rev-vdW-DF2 favours solid MoBr2 after MoBr4, by 0.09 eV an atom. The model keeps such atoms on top, for another dose to remove, so a real film may be less pure, or that solid. Any metal from the precursor by itself grows at this compound face's rates, though it would soon cover the face, so such growth may be false. MoBr3 leaves as fast as its vapour pressure in the model allows at 400 °C in r²SCAN+rVV10. That rate is an upper bound, and the pressure can be several powers of ten off, so any etching, onset or end of growth there is unsure. In rev-vdW-DF2 at 300 to 400 °C a dose converts or removes nearly all of the main solid in the one layer within reach, so with a deeper reach it might go on. Near or below the simulated amounts of Si*, DFT's layers rebuild the face or react, so their saturation is unsure, and a real face may go on reacting.", "rev-vdW-DF2": 125.0, "r²SCAN+rVV10": 100.0, "optB88-vdW": 100.0, "RPBE": 0.0}, {"member": "SiH4 and then H2", "note": "With shared crowding, 0 K. At 350 °C rev-vdW-DF2 favours solid MoBr2 after MoBr4, by 0.09 eV an atom. The model keeps such atoms on top, for another dose to remove, so a real film may be less pure, or that solid. Any metal from the precursor by itself grows at this compound face's rates, though it would soon cover the face, so such growth may be false. MoBr3 leaves as fast as its vapour pressure in the model allows at 400 °C in r²SCAN+rVV10. That rate is an upper bound, and the pressure can be several powers of ten off, so any etching, onset or end of growth there is unsure. In rev-vdW-DF2 at 300 to 400 °C a dose converts or removes nearly all of the main solid in the one layer within reach, so with a deeper reach it might go on. Near or below the simulated amounts of Si*, DFT's layers rebuild the face or react, so their saturation is unsure, and a real face may go on reacting.", "rev-vdW-DF2": 125.0, "r²SCAN+rVV10": 100.0, "optB88-vdW": 100.0, "RPBE": 0.0}, {"member": "SiHCl3 and then H2", "note": "Any metal from the precursor by itself grows at this compound face's rates, though it would soon cover the face, so such growth may be false. MoBr3 leaves as fast as its vapour pressure in the model allows at 400 °C in r²SCAN+rVV10. That rate is an upper bound, and the pressure can be several powers of ten off, so any etching, onset or end of growth there is unsure.", "rev-vdW-DF2": 0.0, "r²SCAN+rVV10": 0.0, "optB88-vdW": 0.0, "RPBE": 0.0}]}]}